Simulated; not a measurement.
{"formula": "Sr10Si10O", "space_group": "Immm", "property": "orbital make-up of the electronic states", "method": {"name": "r²SCAN, with Löwdin's projections of the states", "program": "our DFT code", "known_error": "In our tests on 61 crystals, our DFT code and VASP agreed within 0.05 eV on a centre and 1 point on a share nine times in ten, but another choice of orbitals often changes a share by 10 to 60% of itself, and typically moves a centre by 0.1 eV, or by 0.3 for an early metal's d and 0.7 for a metal's p."}, "notes": ["Our DFT code projects the states on free atoms' orbitals, made orthogonal by Löwdin's method, and our own script averages over energy, so counts and shares are approximate.", "A shell's centre is the mean energy of the middle 80% of its filled states, over all its element's atoms, and its marks are the means around their 10% and 90% points. Its count includes its share of the bonds, so a formally empty shell has one too.", "What a shell has below the lowest energy that is counted, as in the 2s bands of N, O and F, is left out, so its count can be short.", "Energies are from the Fermi level, and states are counted down to −12 eV. A shell may have gaps between its marks, so its centre is a mean and needn't be a level. Weight in a distant band can pull a mark far out, and the centre too.", "Densities of states are of both spins, and are converged to about 5%, except beside narrow peaks and in dips. Those at the Fermi level are averaged over about 0.1 eV, so beside a steep edge they take in its tail.", "The rest of the states lies in shells that aren't named, such as most elements' outer s, or in no orbital, as between the atoms. Most metals' empty p shells aren't projected on, so their neighbours' counts and shares take in part of that weight.", "The empty d shell of Sr is projected on for the shares, and not for the counts.", "The d shell of Sr is wide enough to take in part of the neighbours' states, so its weight at the Fermi level can be too high."], "structure": {"cell": {"a": 4.837, "b": 12.883, "c": 17.867}, "sites": [["Sr", "2a", 0, 0, 0], ["Sr", "2c", 0.5, 0.5, 0], ["Sr", "4g", 0, 0.3022, 0], ["Sr", "4j", 0.5, 0, 0.3472], ["Sr", "8l", 0, 0.1641, 0.1895], ["Si", "4j", 0.5, 0, 0.1411], ["Si", "8l", 0, 0.1831, 0.3691], ["Si", "8l", 0, 0.3442, 0.4327], ["O", "2d", 0.5, 0, 0.5]], "relaxed_in": "r²SCAN", "starting_structure": "a guess, made by putting other elements into another crystal's structure, and relaxing or resizing it with learned potentials"}, "values": {"filled_shells": {"Si 3p": {"electrons_per_atom": 3.6, "centre_eV": -2.61, "lower_mark_eV": -6.4, "upper_mark_eV": -1.0}, "O 2p": {"electrons_per_atom": 5.4, "centre_eV": -4.08, "lower_mark_eV": -4.5, "upper_mark_eV": -3.2}}, "states_at_the_fermi_level_per_eV_per_atom": 0.28, "mean_states_per_eV_per_atom_in_ranges_from_the_fermi_level": {"−1.5 to 0 eV": 0.42, "−0.3 to 0 eV": 0.22, "0 to 0.3 eV": 0.32, "0 to 1.5 eV": 0.43}, "shares_at_the_fermi_level_percent": {"Sr 4d": 53, "Si 3p": 35, "the rest": 11}, "states_at_the_fermi_level_per_eV_per_atom_of_its_element": {"Sr 4d": 0.31, "Si 3p": 0.21, "O 2p": 0.023}}, "ground_state": {"method": "r²SCAN", "program": "our DFT code", "energy_above_hull_meV_per_atom": 3, "magnetic_order": "none"}, "notes_on_the_results": {"notes": ["Within 1.5 eV of the Fermi level the density of states, per eV and atom and averaged over about 0.1 eV, is highest (1.10) at −1.40 eV. It stays above half of that from −1.68 to −1.07 eV, which reaches beyond those 1.5 eV. Within 1.5 eV of the Fermi level it is lowest (0.13) at −0.35 eV."]}, "run_times": {"this_property": ["Our DFT code, r²SCAN single point with density of states, 2 runs (21 atoms, 8×8×8 k-mesh, 15×15×15 k-mesh for the density of states): 7.7 to 8.4 min each on 16 vCPUs (AMD EPYC).", "Of these, the runs added for the analysis of the shells (methods run: r²SCAN) used 2.1 vCPU-hours.", "Of these, the runs added for the analysis of the Fermi level (methods run: r²SCAN) used 2.2 vCPU-hours.", "A calculation may also rest on runs that weren't added for it."]}}